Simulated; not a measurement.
{"property": "nucleation of a metal on a surface: a small cluster, flat against heaped", "metal": "Pd", "atoms": 4, "substrate": "monolayer 1T-HfS₂", "series": ["Pd clusters on monolayer 1T-HfS₂, by the number of atoms", "Clusters of 4 atoms on monolayer 1T-HfS₂, by the metal", "Clusters of 4 Pd atoms, by the substrate"], "slab": "It's one free-standing layer. Its cell has 48 atoms.", "method": "Plane-wave PAW DFT, with a dipole correction, a 2×2 k-mesh and 0.03 eV of Gaussian smearing, from which the energies are extrapolated to none. r²SCAN+rVV10 (cutoff 450 eV) chose the structures. PBEsol (420 eV) and rev-vdW-DF2 (420 eV) relaxed those again wherever they give a value, with no wider search. Each of these has its own lattice constant. HSE06+D3(BJ) (420 eV) gives single points on r²SCAN+rVV10's structures. In the DFT code each final energy had a search for lower electronic states with collinear spins, which doesn't try every magnetic order. There is no spin–orbit, zero-point or thermal term, and no vibrations were calculated. The free atom is in each method's lowest state, which needn't be the real atom's.", "search": "The learned potentials PET-MAD-S v1.6.0 and PET-OMat-S v1.0.0 (with D3) and a third one relaxed 450 random, grown and altered starts, and any that split or came within 4.3 Å of its periodic image was dropped. r²SCAN+rVV10 at 450 eV on a 1×1 k-mesh shifted off Γ began to relax 18 of their low structures, and went on with 6, of which 4 had the full settings. A potential also chose some of the relaxations' steps, but every structure here ends on DFT's own forces (at most 0.06 eV/Å, or 0.08 in the other relaxed methods).", "definitions": "A cluster is heaped if an atom sits on top of others, or stands over 1.2 Å above one and clearly further from the slab, so an upright one counts. Any other is called flat, and can be tilted, puckered or even three-dimensional. Either may be a saddle. One under which a bond of the slab has parted counts apart, as reacted. Reactions, alloying and defects weren't searched for. But for their difference, the energies are of the lower of flat and heaped, and a positive binding is a gain.", "known_errors": "This method missed our own marks against measurements. In r²SCAN+rVV10, dimers' binding on metals had a median error of 47% (0.09 eV; always guessing the measured median gives 34%), too strong in 6 of 14, with the right sign in 10 of 11 changes over 0.1 eV. Lone atoms' binding, nearly all on metals, had a median error of 26% (0.53 eV; always guessing the measured median gives 15%), too strong in 21 of 26, with the right sign in 48 of 62 changes over 0.1 eV. Whether the flat cluster of six is the lower gave the observed wetting in 50 of 59 pairs, and wrongly said 'wets' in 9 and 'does not wet' in 0, while guessing that metals alone are wetted gets 50. No nitride, silica or passivated face was among these. A search of twice the effort from another seed, on 25 random pairs of this sort, ended over 0.1 eV lower for 8 of 129 structures and as much higher for 1 (by at most 1.2 eV, or 11% of that one's binding against free atoms). It found 6 forms that the first hadn't, and missed 3. With a denser mesh (and a metal one layer thicker) or a wider sheet, the binding per atom of 12 clusters of four against free atoms moved by at most 0.09 eV (2%). Heaped less flat moved by at most 0.11 eV (10% of its mean size), but for one case whose new search missed the lowest heap, by 2.0 eV.", "doubts": ["Bulk Pd is magnetic in r²SCAN+rVV10, which the real metal isn't.", "Some of these results are doubtful; see the notes after them."], "energies_eV": {"heaped less flat, for the whole cluster (positive if flat is lower)": {"r²SCAN+rVV10": 1.31, "PBEsol": 1.64, "rev-vdW-DF2": 1.23, "HSE06+D3(BJ)": 1.53}, "binding per atom, against lone adatoms": {"r²SCAN+rVV10": -0.26, "PBEsol": -0.35, "rev-vdW-DF2": -0.27, "HSE06+D3(BJ)": -0.28}, "binding of the last atom, against a lone adatom": {"r²SCAN+rVV10": -0.49, "PBEsol": -0.63, "rev-vdW-DF2": -0.52}, "energy per atom over the bulk metal": {"r²SCAN+rVV10": 1.03, "PBEsol": 0.76, "rev-vdW-DF2": 0.9}, "binding per atom, against free atoms": {"r²SCAN+rVV10": 3.41, "PBEsol": 3.69, "rev-vdW-DF2": 3.13, "HSE06+D3(BJ)": 3.0}, "binding against two clusters, of 2 and 2 atoms": {"r²SCAN+rVV10": 0.09, "PBEsol": 0.12, "rev-vdW-DF2": 0.07, "HSE06+D3(BJ)": 0.05}}, "agreement_on_the_sign": {"heaped less flat, for the whole cluster (positive if flat is lower)": "all 4 methods agree", "binding per atom, against lone adatoms": "all 4 methods agree"}, "reacted_over_the_lowest_intact_in_r²SCAN+rVV10_eV": 0.07, "structures_in_r²SCAN+rVV10": {"surface_cell_ang": [[14.53, 0.0], [7.27, 12.59]], "flat": {"shape": "planar", "raised_atoms": 0, "distances_between_neighbours_ang": [2.79, 2.83, 2.91], "each_atom's_nearest_in_the_slab_ang": ["S 2.36, S 2.40, S 2.50, Hf 2.61", "S 2.35, S 2.37, Hf 2.67", "S 2.33, S 2.36, S 2.38", "S 2.37, S 2.37, S 2.41"], "heights_over_the_clean_slab's_highest_atom_but_H_ang": [1.11, 1.34, 0.78, 0.79], "largest_move_of_a_slab_atom_but_H_ang": 0.35, "bader_charge_e": 0.06, "atoms'_Hirshfeld_moments_muB": [0.0, 0.0, 0.0, 0.0], "moment_of_the_cell_muB": 0.0, "highest_filled_and_lowest_empty_level_on_the_mesh_from_the_vacuum_eV": [-5.18, -4.47], "binding_within_the_cluster_lifted_off_and_frozen_eV": 3.8, "binding_of_that_frozen_cluster_to_the_slab_eV": 9.85, "distance_to_its_periodic_image_ang": 9.0, "atoms_from_its_middle_ang": ["Pd -1.78 -2.49 0.10", "Pd -0.56 0.14 0.34", "Pd 2.16 -0.43 -0.23", "Pd 0.18 2.78 -0.22"], "nearest_slab_atoms_ang": ["S 2.27 1.83 -0.80", "S 0.26 -1.74 -0.80", "S 4.07 -1.58 -0.99", "S 0.22 5.02 -0.96", "S -1.89 1.71 -0.84", "S -3.61 -1.44 -1.04", "S -1.63 -4.72 -1.00", "Hf -1.63 -2.56 -2.50", "Hf 0.25 0.63 -2.16", "Hf -1.60 3.78 -2.31", "Hf 3.87 0.61 -2.39", "Hf 2.07 -2.52 -2.32", "Hf 2.02 3.78 -2.38"]}, "heaped": {"shape": "three-dimensional", "raised_atoms": 1, "distances_between_neighbours_ang": [2.61, 2.61, 2.68, 2.77, 2.77], "each_atom's_nearest_in_the_slab_ang": ["S 3.32", "S 2.33, S 2.33", "S 2.28, S 2.39", "S 2.28, S 2.39"], "heights_over_the_clean_slab's_highest_atom_but_H_ang": [3.17, 0.9, 1.37, 1.38], "largest_move_of_a_slab_atom_but_H_ang": 0.32, "bader_charge_e": 0.09, "atoms'_Hirshfeld_moments_muB": [0.0, 0.0, 0.0, 0.0], "moment_of_the_cell_muB": 0.0, "highest_filled_and_lowest_empty_level_on_the_mesh_from_the_vacuum_eV": [-4.95, -4.5], "binding_within_the_cluster_lifted_off_and_frozen_eV": 6.81, "binding_of_that_frozen_cluster_to_the_slab_eV": 5.52, "distance_to_its_periodic_image_ang": 11.0, "atoms_from_its_middle_ang": ["Pd 0.00 0.04 1.47", "Pd 0.00 -1.39 -0.81", "Pd 1.78 0.68 -0.33", "Pd -1.78 0.67 -0.33"], "nearest_slab_atoms_ang": ["S 0.00 1.27 -1.62", "S -1.97 -2.34 -1.60", "S 1.97 -2.34 -1.60", "S 3.77 1.03 -1.62", "S -3.77 1.03 -1.62", "Hf -1.81 -0.13 -2.92", "Hf 1.80 -0.13 -2.92", "Hf 0.00 -3.24 -3.03"]}, "reacted": {"shape": "planar", "distances_between_neighbours_ang": [2.83, 2.86, 2.91], "each_atom's_nearest_in_the_slab_ang": ["S 2.32, S 2.35, S 2.48", "S 2.34, S 2.35, S 2.45", "S 2.34, S 2.35, Hf 2.61", "S 2.38, S 2.44, S 2.50, Hf 2.58"], "heights_over_the_clean_slab's_highest_atom_but_H_ang": [0.59, 0.58, 0.59, 1.28], "slab_bonds_parted": {"Hf–S": 1}, "largest_move_of_a_slab_atom_but_H_ang": 0.86, "bader_charge_e": -0.17, "atoms'_Hirshfeld_moments_muB": [0.0, 0.0, 0.0, 0.0], "moment_of_the_cell_muB": 0.0, "highest_filled_and_lowest_empty_level_on_the_mesh_from_the_vacuum_eV": [-5.19, -4.66], "distance_to_its_periodic_image_ang": 9.0, "atoms_from_its_middle_ang": ["Pd -2.12 -0.26 -0.17", "Pd -0.34 2.75 -0.18", "Pd 0.70 0.03 -0.17", "Pd 1.77 -2.53 0.52"], "nearest_slab_atoms_ang": ["S -2.49 1.97 -0.70", "S -0.51 -1.97 -0.18", "S 1.89 2.05 -0.29", "S 3.50 -1.38 -0.63", "S -0.46 5.13 -0.76", "S -4.25 -1.38 -0.75", "S 1.44 -4.67 -0.73", "Hf 1.37 -2.38 -2.03", "Hf -0.57 0.86 -2.29", "Hf -2.25 -2.45 -1.98", "Hf 1.44 3.94 -2.06", "Hf -4.12 0.74 -2.22", "Hf -2.26 3.97 -2.23", "Hf 3.20 0.76 -1.96", "S 1.35 -0.25 -3.44"]}}, "states_in_HSE06+D3(BJ)": {"flat": {"moment_of_the_cell_muB": 0.0, "highest_filled_and_lowest_empty_level_on_the_mesh_from_the_vacuum_eV": [-5.52, -4.31]}, "heaped": {"moment_of_the_cell_muB": 0.0, "highest_filled_and_lowest_empty_level_on_the_mesh_from_the_vacuum_eV": [-5.26, -4.32]}, "clean slab": {"band_edges_from_the_vacuum_on_a_3x3_mesh_through_Gamma_eV": [-7.02, -4.89]}, "D3's_part_of_heaped_less_flat_which_can_jump_with_coordination_eV": 0.27}, "lone_adatom": {"binding_against_the_free_atom_eV": {"r²SCAN+rVV10": 3.67, "PBEsol": 4.04, "rev-vdW-DF2": 3.4, "HSE06+D3(BJ)": 3.28}, "in_r²SCAN+rVV10": {"each_atom's_nearest_in_the_slab_ang": ["S 2.35, S 2.35, S 2.35"], "heights_over_the_clean_slab's_highest_atom_but_H_ang": [0.69], "largest_move_of_a_slab_atom_but_H_ang": 0.19, "bader_charge_e": 0.02, "atoms'_Hirshfeld_moments_muB": [0.0], "moment_of_the_cell_muB": 0.0, "highest_filled_and_lowest_empty_level_on_the_mesh_from_the_vacuum_eV": [-6.26, -4.9]}}, "free_atom's_unpaired_electrons": {"r²SCAN+rVV10": 0.0, "PBEsol": 0.0, "rev-vdW-DF2": 0.0, "HSE06+D3(BJ)": 0.0}, "bulk_metal_cohesive_energy_eV": {"r²SCAN+rVV10": 4.44, "PBEsol": 4.44, "rev-vdW-DF2": 4.02}, "clean_slab_in_r²SCAN+rVV10": {"band_edges_from_the_vacuum_on_a_3x3_mesh_through_Gamma_eV": [-6.71, -5.08]}, "other_runs": "Those of the lone adatom, the clean slab and the other references are in this pair's record of two atoms, and each smaller cluster's in its own.", "notes_on_the_results": {"doubts": ["With 2 Pd a reacted structure lies lower in r²SCAN+rVV10, so the intact ones that the energies use are only metastable."]}, "run_times": ["relaxations with a learned potential, and not DFT, 5 runs (52 atoms): 1 to 17 s each on one shared H100.", "search for a cluster's structures on the learned potential PET-MAD-S v1.6.0 (52 atoms): 245 s on 8 vCPUs (Intel Xeon).", "search for a cluster's structures on the learned potential PET-OMat-S v1.0.0 (52 atoms): 195 s on 8 vCPUs (AMD EPYC).", "r²SCAN+rVV10 points of a first look at a cluster, in the DFT code, 7 runs (52 atoms): 11 to 17 s each on one H100.", "r²SCAN+rVV10 points of a first look at a cluster (first steps chosen on PET-OMat-S v1.0.0, corrected to them), in the DFT code, 6 runs (52 atoms): 17 to 40 s each on one H100.", "r²SCAN+rVV10 points of a first look at a cluster (first steps chosen on PET-MAD-S v1.6.0, corrected to them), in the DFT code, 5 runs (52 atoms): 18 to 28 s each on one H100.", "r²SCAN+rVV10 points that relax a cluster, in the DFT code, 2 runs (52 atoms): 8 s each on one H100.", "r²SCAN+rVV10 points that relax a cluster (first steps chosen on PET-OMat-S v1.0.0, corrected to them), in the DFT code, 3 runs (52 atoms): 22 to 26 s each on one H100.", "r²SCAN+rVV10 points that relax a cluster (first steps chosen on PET-MAD-S v1.6.0, corrected to them), in the DFT code (52 atoms): 29 s on one H100.", "r²SCAN+rVV10 points that relax a cluster, with the search for lower states, in the DFT code, 2 runs (52 atoms): 24 to 26 s each on one H100.", "r²SCAN+rVV10 points that relax a cluster, with the search for lower states (first steps chosen on PET-OMat-S v1.0.0, corrected to them), in the DFT code (52 atoms): 28 s on one H100.", "r²SCAN+rVV10 points that relax a cluster, with the search for lower states (first steps chosen on PET-MAD-S v1.6.0, corrected to them), in the DFT code (52 atoms): 32 s on one H100.", "PBEsol points that relax a cluster, with the search for lower states, in the DFT code, 2 runs (52 atoms): 16 s each on one H100.", "rev-vdW-DF2 points that relax a cluster, with the search for lower states, in the DFT code, 2 runs (52 atoms): 17 to 19 s each on one H100.", "HSE06+D3(BJ) single point of a cluster on its slab, with the search for lower states, in the DFT code, 2 runs (52 atoms): 41 to 47 s each on one H100.", "r²SCAN+rVV10 single points of a cluster lifted off its slab, with the search for lower states, in the DFT code, 2 runs (4 atoms): 13 to 19 s each on one H100."]}